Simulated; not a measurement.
{"reaction": "RuCp2 + CH3SH → Ru(CH3S)Cp + CpH", "what": "Protolysis in the gas: the CH3S of CH3SH takes the place of Cp on Ru, and that leaves with its H.", "abbreviations": {"CpH": "cyclopentadiene, C5H6", "Cp": "cyclopentadienyl, C5H5"}, "about": "One reaction of two uncharged molecules in the gas. The first is a precursor for atomic layer or chemical vapour deposition, a fragment of one or the product of its earlier exchanges, and the other a co-reactant, etchant, by-product or radical that it may meet. Such reactions run where doses overlap, and are only analogues of those on a surface. The reaction was listed by rule, so the same pair may react faster in another way, and its molecules may never have been made. Each is taken as a monomer, though some, such as BH3 and many of Al's, dimerise. Formulas show which atoms are joined, and no multiple bonds.", "method": {"program": "PySCF 2.15.1, in Gaussian basis sets with density fitting. Elements beyond Kr have scalar-relativistic core potentials, and lighter ones no relativity.", "search": "The learned potential OrbMol-v2 searched each molecule's shapes, conformers and spins. It sought the path from random guesses with the bonds half made, and by drawing the free molecules together, and followed each saddle down on both sides. Isomers of one complex are taken to interconvert freely.", "structures": "The lowest few forms of each molecule and the lowest path's saddles were relaxed in ωB97X-D3(BJ), in def2-TZVP with def2-SVP on C and H. So were that path's intermediates, and the reactants' complex and the deepest one where the potential binds them by over 34 kJ/mol, in one whole spin. That functional also gave the harmonic vibrations (by finite differences), the dipoles, the Mayer bond orders and the Hirshfeld charges, whose free atoms are spherical, spin-restricted Hartree–Fock ones.", "energies": "Single points on those structures in def2-TZVPD, with no counterpoise correction. ωB97M-V is the main method, and each molecule has the spin that is lowest in it. Open shells are unrestricted, and so is a singlet saddle, pair's complex or molecule with a partly filled d shell, where ωB97X-D3(BJ) finds that lower. Those states were tested for stability only in that functional, from which the others start. The d⁰ molecules of Cr, Ru and Os were tested too, unless a doubt says otherwise, but are taken as open shells only where all four functionals prefer that by 8 kJ/mol or more, since exact exchange favours it. Other singlet molecules are restricted and untested. r²SCAN has no exact exchange, and usually puts barriers too low. Spin–orbit coupling is left out, but for the levels of free O, OH and halogen atoms, which are from separate first-order PBE0 runs in our DFT code.", "thermal_terms": "Ideal gases at 1 bar, of rigid rotors with unscaled harmonic vibrations, each in one conformer. The entropy of modes under about 100 cm⁻¹ is damped by Grimme's formula. All the methods share these terms.", "rates": "Transition-state theory from the free reactants over each saddle, with Eckart's tunnelling. That is in series with their meeting, as hard spheres 5 Å across, and with the products' parting, by detailed balance with such a meeting (or for a single product, with its falling apart at kT/h). They're forward rates, in the limit of high pressure, with any complex in a steady state. An error of 10 kJ/mol changes one eightfold at 300 °C. The shared entropies' error can be tenfold too, and isn't in the spread."}, "known_errors": ["Against measurements on small molecules, ωB97M-V missed three of our five marks. Its reaction enthalpies are off by 7 kJ/mol on average (8%) in 27 cases with no transition metal, which passed, and by 20 (24%) in 14 with one, which missed. Its 16 rates of abstraction are off threefold on average, which passed. Its 12 other rates are off twentyfold, and their changes between like cases by 106%, which missed. The worst are its only two of transition metals: Ti(NMe2)4 with NH3 is ten million times too slow, for no known reason, and Fe(CO)4 with H2, which changes spin, 20,000 times too fast. Its 20 activation energies are off by 7 kJ/mol (42%), which missed. In that order CCSD(T), which lacks that Ti case, is off by 6%, 16%, elevenfold, eightfold and 21%. Four more cases have no calculated rate. Nearly all the rates are of silanes and germanes, and none is of Mo, W, Ru, Rh or Ir, nor of an exchange between centres, a silylation, an addition to an oxo or a transfer of O.", "In 47 random cases with a rate, most of them small, a separate search from other random starts gave one over ten times higher in 1 (2%), by 300,000 times, and over ten times lower in 2.", "DFT refines only the potential's lowest saddle for a stage, unless that fails. "], "molecules": {"RuCp2": {"spin": "singlet", "reacting_bonds": ["Ru–C 2.17 Å, order 0.49; summed over that group's 5 donor atoms, 2.44"], "charges_e": ["Ru +0.30"], "dipole_D": 0.0, "symmetry_number": 10}, "CH3SH": {"spin": "singlet", "reacting_bonds": ["H–S 1.34 Å, order 0.98"], "dipole_D": 1.59, "symmetry_number": 1}, "Ru(CH3S)Cp": {"spin": "singlet", "reacting_bonds": ["Ru–S 2.22 Å, order 1.00"], "charges_e": ["Ru +0.24"], "dipole_D": 2.56, "symmetry_number": 1}, "CpH": {"spin": "singlet", "reacting_bonds": ["H–C 1.11 Å, order 0.92"], "dipole_D": 0.49, "symmetry_number": 2}}, "reaction_enthalpy_at_298_K_kJ_mol": {"ωB97M-V": 214.7, "PW6B95-D3(BJ)": 210.7, "PBE0-D3(BJ)": 206.5, "r²SCAN-D4": 196.4, "range": "18.3 kJ/mol, 9% of their mean size", "signs": "agree"}, "of_which_zero_point_kJ_mol": 0.9, "reaction_entropy_at_298_K_J_mol_K": 36.5, "ωB97M-V_reaction_free_energy_at_1_bar_kJ_mol": {"100 °C": 201.3, "200 °C": 198.0, "300 °C": 194.9, "400 °C": 191.9}, "paths": [{"whole_spin": "singlet", "tries": 208, "path": "The lowest found. A lower one may exist.", "stages": [{"saddle_between": "the reactants' complex and the products' complex, by descents on the potential, whose saddle is like this one", "imaginary_mode_cm-1": "1244i", "enthalpy_over_the_free_reactants_at_298_K_kJ_mol": {"ωB97M-V": 178.1, "PW6B95-D3(BJ)": 169.0, "PBE0-D3(BJ)": 145.8, "r²SCAN-D4": 128.8, "range": "49.3 kJ/mol, 32% of their mean size", "signs": "agree"}, "of_which_zero_point_kJ_mol": -6.1, "entropy_at_298_K_J_mol_K": -148.0, "parting": ["Ru–C 2.13 Å, order 0.52; summed over that group's 5 donor atoms, 1.40", "H–S 1.63 Å, order 0.46"], "forming": ["Ru–S 2.34 Å, order 0.75", "H–C 1.38 Å, order 0.45"], "charge_on_the_first_reactants_atoms_e": 0.05, "structure_Å": "Ru 0.00 0.00 0.00; C -1.36 -0.03 -1.68; H -1.43 -0.87 -2.37; C -2.08 0.09 -0.45; H -2.84 -0.59 -0.07; C -1.68 1.33 0.16; H -2.05 1.72 1.11; C -0.69 1.93 -0.67; H -0.17 2.87 -0.48; C -0.49 1.08 -1.81; H 0.20 1.26 -2.64; C 0.89 0.71 1.80; H 0.37 1.60 2.14; C 2.15 0.69 1.07; H 2.61 1.55 0.59; C 2.77 -0.55 1.29; H 3.75 -0.83 0.91; C 1.87 -1.43 1.97; H 2.19 -2.27 2.59; C 0.65 -0.63 2.21; H -0.14 -0.93 2.89; C -0.58 -3.23 0.28; H -1.58 -3.02 -0.11; H -0.34 -4.29 0.10; H -0.58 -3.03 1.37; S 0.64 -2.19 -0.54; H 1.58 -2.09 0.79"}], "lowest_complexes_found": [{"what": "the products' complex", "enthalpy_over_the_free_reactants_at_298_K_kJ_mol": {"ωB97M-V": 83.5, "PW6B95-D3(BJ)": 79.3, "PBE0-D3(BJ)": 66.0, "r²SCAN-D4": 55.9, "range": "27.6 kJ/mol, 39% of their mean size", "signs": "agree"}, "entropy_at_298_K_J_mol_K": -156.9, "parting": ["Ru–C 2.12 Å, order 0.55; summed over that group's 5 donor atoms, 2.42", "H–S 2.49 Å, order 0.00"], "forming": ["Ru–S 2.39 Å, order 0.87", "H–C 1.10 Å, order 0.94"], "charge_on_the_first_reactants_atoms_e": 0.21}]}], "rates": {"°C": [100, 200, 300, 400], "log10_rate_constant_cm3_per_molecule_and_s": {"ωB97M-V": [-39.1, -33.7, -30.1, -27.6], "PW6B95-D3(BJ)": [-37.9, -32.7, -29.3, -26.9], "PBE0-D3(BJ)": [-36.5, -30.6, -27.2, -25.1], "r²SCAN-D4": [-35.1, -29.3, -25.9, -23.8], "range": [4.0, 4.4, 4.2, 3.8]}, "ωB97M-V_log10_chance_per_collision": [-29.7, -24.3, -20.7, -18.2], "ωB97M-V_limited_at_300_°C_by": "a saddle", "ωB97M-V_tunnelling_factor_at_the_highest_saddle": [1.0, 1.0, 1.0, 1.0]}, "doubts": ["Some of these results are doubtful; see the notes after them."], "notes_on_the_results": {"doubts": ["On the potential the singlet saddle's descent towards the reactants stops in a strained form, about 138 kJ/mol over them. The way between the two wasn't sought, so the barrier may be higher."]}, "run_times": ["search over shapes, conformers and spins, with the learned potential OrbMol-v2, 4 runs (6 to 21 atoms): 18 to 160 s each on 4 vCPUs (AMD EPYC).", "ωB97X-D3(BJ) relaxations and vibrations, and single points in four functionals, in PySCF, 2 runs (16 to 21 atoms): 1,184 to 1,878 s each on 8 vCPUs (AMD EPYC, Intel Xeon).", "ωB97X-D3(BJ) relaxations and vibrations, and single points in four functionals, in PySCF, 2 runs (6 to 11 atoms): 39 to 154 s each on 4 vCPUs (AMD EPYC).", "search for a reaction's path, with the learned potential OrbMol-v2, 2 runs (27 atoms): 1,852 to 2,054 s each on 16 vCPUs (AMD EPYC).", "ωB97X-D3(BJ) saddle search and vibrations, and single points in four functionals, in PySCF (27 atoms): 3,012 s on 16 vCPUs (Intel Xeon).", "ωB97X-D3(BJ) relaxation of a complex, its vibrations, and single points in four functionals, in PySCF (27 atoms): 3,893 s on 16 vCPUs (AMD EPYC)."]}